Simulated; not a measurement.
{"material": "Fm-3m ZrN(100) on I4₁/amd Mg₂NF(001)", "family": "metals on semiconductors and insulators", "design": {"substrate": "Mg2NF", "film": "ZrN", "fit": 1}, "method": "One abrupt interface between two stoichiometric slabs in vacuum, at 0 K, with the film strained to the substrate. Indices are on the axes of each space group's standard setting. Each crystal was relaxed beforehand in r²SCAN+rVV10 in VASP. The learned potential PET-MAD ranked its faces and endings, and with D3 chose the arrangement, and but for magnetic metals and some other magnets set the film's thinning and inner displacements and each slab's far face, which DFT holds as they are. r²SCAN+rVV10 in our DFT code (PAW, 480 eV, dipole correction) relaxed up to 6 Å on each side of the interface, and the same atoms of each slab alone, for up to three pairs of endings. The values are those of the pair with the highest work of separation less the cost of its two cuts, which is the potential's less what the bare slabs gain in DFT. Band edges are those of the unstrained bulk crystals in HSE06, plus any spin–orbit shift from r²SCAN in VASP, lined up by the atoms' potentials in each slab's middle, and followed to the interface along any field there.", "check_against_measurements": {"summary": "The barriers were compared with published measurements on 249 pairs, whatever face was measured and with a pair's two barriers related by its measured gap, and were 0.45 eV off for electrons and 0.53 for holes (root mean square), with the largest misses on wide gaps. Their differences between two substrates under one metal beat predicting none, though for electrons only narrowly without the gaps of over 5 eV, but those between two metals on one substrate didn't: they were 0.44 eV off against 0.38, though 70% of those measured at 0.2 eV or more had the right sign. The works were compared with those of 62 pairs, mostly from liquid drops on ceramics or glass and then raised by 28% (the median by which the solid metals' calculated surface energies exceed their liquids' measured surface tensions), and were 0.76 J/m² too high on average, most of all on nitrides, SiC and diamond, and their differences were worse than predicting none (1.04 against 0.54 J/m²). The dipole is unchecked. Where two metals' barriers were calculated to differ by 0.65 eV or more, the measured difference was typically a third of that, so a ranking of metals is the calculation's, and may not hold in real contacts. The 25 electron barriers that were calculated at 0.6 eV or less, with 1.5 eV or more for holes, were 0.5 eV too low on average. About a fifth of the library was added after this comparison: most of its magnets, ordered alloys and semimetals, every crystal of over 24 atoms, and those with Pr, Nd or a noble gas. Eleven electron barriers with those metals, seven of them Cr's, were then 0.77 eV off, or 0.43 without Cr on BN, which was 2.2 eV too low. Three more were stopped unfinished.", "properties": {"electron barrier": {"bar": "missed, with an error in a change of substrate of 0.63 eV, against a bar of 0.40 and 1.31 for predicting no change", "least_change_taken_as_resolved": "0.65 eV"}, "hole barrier": {"bar": "missed, with an error in a change of substrate of 0.80 eV, against a bar of 0.40 and 1.71 for predicting no change", "least_change_taken_as_resolved": "0.8 eV"}}, "failed": {"a barrier's change between two metals on one substrate": "an error of 0.44 eV, against a bar of 0.40 and 0.38 for predicting no change", "work of separation": "an error in a change of 1.04 J/m², against a bar of 0.45 and 0.54 for predicting no change"}}, "known_limit": "Against measurements of liquid metals on crystals with a gap, this method's works of separation did worse than predicting no change. They are those of ideal, clean faces, and can be many times the measured ones, above all on diamond, SiC and nitrides. Our DFT code often warns that a k-mesh, which is shifted off Γ, lacks the crystal's symmetry. For 107 bulk crystals with that warning, the HSE06 gaps were within 0.1 eV of VASP's. Its effect on the slabs is untested.", "warnings": ["Nothing tests how far the two crystals would react in time, or whether this interface could be grown. Other faces, endings or oxygen contents can give very different values."], "substrate": {"formula": "Mg2NF", "space_group": "I4_1/amd", "lattice_lengths_A": [4.156, 4.156, 9.986], "face": "(001)", "cells_in_the_ending": 1, "outer_planes_before_relaxing": "Mg, NF at 0.4 Å, Mg at 0.7 Å, Mg at 2.5 Å", "on_the_relaxed_bare_face": "each element's outermost atom lies at a depth of 0.0 Å for Mg, 0.1 Å for F and 0.3 Å for N", "hse06_gap_eV": 3.67, "r2scan_rvv10_gap_without_spin_orbit_coupling_eV": 2.93, "spin_orbit_coupling_included": false, "bare_ionisation_energy_eV": 4.92, "bare_electron_affinity_eV": 1.25}, "film": {"formula": "ZrN", "space_group": "Fm-3m", "lattice_lengths_A": [4.58, 4.58, 4.58], "face": "(100)", "cells_in_the_ending": 1, "outer_planes_before_relaxing": "ZrN, ZrN at 2.3 Å", "on_the_relaxed_bare_face": "each element's outermost atom lies at a depth of 0.0 Å for N and 0.2 Å for Zr", "note": "The lattice lengths are the unstrained crystal's, and the bare levels the strained film's.", "bare_work_function_eV": 2.18}, "fit": "8 cells of ZrN(100) on 5 of Mg₂NF(001), with [010] along [120], in 86.4 Å² and 256 atoms; the film is strained by +1.5% and +1.5% in the plane and −0.2% along its normal", "values": {"electron_barrier_eV": 0.58, "hole_barrier_eV": 3.1, "work_of_separation_J_per_m2": 0.81, "shortest_distance_across_A": 2.2, "interface_dipole_eV": 0.35}, "standard_errors": {}, "definitions": {"electron_barrier_eV": "The substrate's conduction edge less the Fermi level.", "hole_barrier_eV": "The Fermi level less the substrate's valence edge.", "work_of_separation_J_per_m2": "The energy to part the interface into two relaxed slabs, with the film still strained.", "shortest_distance_across_A": "The shortest distance between an atom of the substrate and one of the film.", "interface_dipole_eV": "How far joining raises the film's levels against the substrate's, from where a common vacuum level puts them."}, "search": ["the learned potential PET-MAD, with D3's dispersion, relaxed 32 placings, and has a work of separation of 0.95 J/m² for this one", "Mg₂NF ends, before relaxing and in one cell of its face, in Mg, NF at 0.4 Å, Mg at 0.7 Å, Mg at 2.5 Å", "ZrN ends, before relaxing and in one cell of its face, in ZrN, ZrN at 2.3 Å"], "other_endings": [], "bonding": "shortest distance across 2.20 Å (N–Mg, the film's atom first); contacts within 1.17 times their covalent radii and 0.7 Å of both atoms' shortest: N–Mg 2.3 per nm² at 2.20 Å, Zr–N 2.3 per nm² at 2.75–2.76 Å, Zr–Mg 9.3 per nm² at 3.08–3.44 Å", "structure": {"cell_A": [[4.156, 8.312, 0.0], [-8.312, 4.156, 0.0], [0.0, 0.0, 46.08]], "symbols": "Mg N F Mg Mg N F Mg Mg N F Mg Mg N F Mg Mg N F Mg Mg N F Mg Mg N F Mg Mg N F Mg Mg N F Mg Mg N F Mg Mg N F Mg Mg N F Mg Mg N F Mg Mg N F Mg Mg N F Mg Mg N F Mg Mg N F Mg Mg N F Mg Mg N F Mg Mg N F Mg Mg N F Mg Mg N F Mg Mg N F Mg Mg N F Mg Mg N F Mg Mg N F Mg Mg N F Mg Mg N F Mg Mg N F Mg Mg N F Mg Mg N F Mg Mg N F Mg Mg N F Mg Mg N F Mg Mg N F Mg Mg N F Mg Mg N F Mg Mg N F Mg Mg N F Mg Mg N F Mg Zr N Zr N Zr N Zr N Zr N Zr N Zr N Zr N Zr N Zr N Zr N Zr N Zr N Zr N Zr N Zr N Zr N Zr N Zr N Zr N Zr N Zr N Zr N Zr N Zr N Zr N Zr N Zr N Zr N Zr N Zr N Zr N Zr N Zr N Zr N Zr N Zr N Zr N Zr N Zr N Zr N Zr N Zr N Zr N Zr N Zr N Zr N Zr N", "substrate_atoms": 160, "positions_from_the_learned_potential_A": [[-2.08, 6.23, 7.04], [-2.08, 8.31, 7.37], [-0.0, 6.23, 7.1], [-4.16, 4.15, 7.63], [-2.08, 8.31, 9.47], [-0.0, 8.31, 9.84], [-2.08, 6.23, 9.9], [-4.16, 6.23, 10.23], [-0.0, 8.31, 11.98], [-0.0, 6.23, 12.34], [-2.08, 8.31, 12.34], [-2.08, 6.23, 12.71], [-0.0, 6.23, 14.47], [-2.08, 6.23, 14.84], [-0.0, 8.31, 14.84], [-2.08, 4.16, 15.21], [-2.08, 6.23, 16.97], [-2.08, 8.31, 17.34], [-0.0, 6.23, 17.34], [-4.16, 4.16, 17.71], [-2.08, 8.31, 19.46], [-0.0, 8.31, 19.83], [-2.08, 6.23, 19.83], [-4.16, 6.23, 20.2], [-0.01, 8.33, 21.93], [-0.01, 6.27, 22.34], [-2.08, 8.34, 22.56], [-2.08, 6.23, 22.66], [-0.03, 6.28, 24.54], [-2.08, 6.23, 24.81], [-4.15, 4.09, 25.02], [-2.06, 4.09, 24.77], [-2.08, 10.39, 7.04], [-6.24, 4.16, 7.37], [-0.0, 10.39, 7.1], [-4.16, 8.31, 7.63], [-6.24, 4.16, 9.47], [-4.16, 4.16, 9.84], [-2.08, 10.39, 9.9], [-4.16, 10.39, 10.23], [-4.16, 4.16, 11.98], [-0.0, 10.39, 12.34], [-6.23, 4.16, 12.34], [-2.08, 10.39, 12.71], [-0.0, 10.39, 14.47], [-2.08, 10.39, 14.84], [-4.16, 4.16, 14.84], [-2.08, 8.31, 15.21], [-2.08, 10.39, 16.97], [-6.23, 4.16, 17.34], [-0.0, 10.39, 17.34], [-4.16, 8.31, 17.71], [-6.23, 4.16, 19.46], [-4.16, 4.16, 19.83], [-2.08, 10.39, 19.83], [-4.16, 10.39, 20.2], [-4.15, 4.14, 21.93], [-4.16, 2.08, 22.35], [-6.22, 4.17, 22.28], [-2.1, 10.48, 22.66], [-4.16, 2.08, 24.51], [-2.16, 10.47, 24.77], [-4.16, 8.33, 24.4], [-2.09, 8.38, 24.76], [-6.24, 6.23, 7.04], [2.07, 4.16, 7.37], [-4.16, 6.23, 7.1], [4.15, 8.31, 7.63], [2.08, 4.16, 9.47], [-4.16, 8.31, 9.84], [-6.24, 6.23, 9.9], [-0.0, 2.08, 10.23], [-4.16, 8.31, 11.98], [-4.16, 6.23, 12.34], [2.08, 4.16, 12.34], [-6.23, 6.23, 12.71], [-4.16, 6.23, 14.47], [-6.23, 6.23, 14.84], [-4.16, 8.31, 14.84], [-6.23, 4.16, 15.21], [-6.23, 6.23, 16.97], [2.08, 4.16, 17.34], [-4.16, 6.23, 17.34], [-8.31, 4.16, 17.71], [2.08, 4.16, 19.46], [-4.16, 8.31, 19.83], [-6.23, 6.23, 19.83], [0.0, 2.08, 20.2], [-4.17, 8.32, 22.0], [-4.14, 6.2, 22.34], [-6.23, 8.32, 22.57], [-6.19, 6.18, 22.65], [-4.13, 6.19, 24.54], [-6.18, 6.28, 24.94], [-8.31, 4.16, 24.59], [-6.37, 4.21, 25.27], [2.07, 6.23, 7.04], [2.07, 8.31, 7.37], [-4.16, 10.39, 7.1], [-0.0, 4.15, 7.63], [2.08, 8.31, 9.47], [4.15, 8.31, 9.84], [2.08, 6.23, 9.9], [-0.0, 6.23, 10.23], [4.16, 8.31, 11.98], [-4.16, 10.39, 12.34], [2.08, 8.31, 12.34], [2.08, 6.23, 12.71], [-4.16, 10.39, 14.47], [2.08, 6.23, 14.84], [4.16, 8.31, 14.84], [-6.23, 8.31, 15.21], [2.08, 6.23, 16.97], [2.08, 8.31, 17.34], [-4.16, 10.39, 17.34], [0.0, 4.16, 17.71], [2.08, 8.31, 19.46], [4.16, 8.31, 19.83], [2.08, 6.23, 19.83], [0.0, 6.23, 20.2], [-0.0, 0.0, 21.93], [-4.2, 10.41, 22.3], [2.07, 8.31, 22.28], [2.04, 6.29, 22.65], [-4.19, 10.38, 24.4], [2.02, 6.19, 24.95], [0.01, 4.15, 24.39], [2.08, 4.16, 24.78], [-2.08, 2.08, 7.04], [-2.08, 4.16, 7.37], [-0.0, 2.08, 7.1], [-0.0, 8.31, 7.63], [-2.08, 4.16, 9.47], [-0.0, 4.16, 9.84], [-2.08, 2.08, 9.9], [-0.0, 10.39, 10.23], [-0.0, 4.16, 11.98], [-0.0, 2.08, 12.34], [-2.08, 4.16, 12.34], [-2.08, 2.08, 12.71], [-0.0, 2.08, 14.47], [-2.08, 2.08, 14.84], [-0.0, 4.16, 14.84], [2.08, 8.31, 15.21], [-2.08, 2.08, 16.97], [-2.08, 4.16, 17.34], [-0.0, 2.08, 17.34], [0.0, 8.31, 17.71], [-2.08, 4.16, 19.46], [-0.0, 4.16, 19.83], [-2.08, 2.08, 19.83], [-4.16, 2.08, 20.2], [0.01, 4.15, 22.0], [0.04, 2.06, 22.3], [-2.07, 4.13, 22.56], [-2.06, 1.99, 22.67], [0.03, 2.08, 24.4], [-1.99, 2.0, 24.78], [-0.0, 8.39, 25.01], [2.21, 8.27, 25.27], [-2.6, 2.62, 38.85], [-1.56, 4.7, 39.04], [-4.68, 3.66, 36.68], [-2.6, 2.62, 36.71], [-2.6, 2.62, 34.41], [0.52, 8.85, 34.41], [-4.68, 3.66, 32.13], [-2.6, 2.62, 32.13], [-2.58, 2.63, 29.89], [-4.69, 3.66, 29.87], [-4.59, 3.65, 27.75], [-2.63, 2.69, 27.65], [-0.52, 6.78, 38.85], [0.52, 8.85, 39.04], [-2.6, 7.81, 36.68], [-0.52, 6.77, 36.71], [-0.52, 6.77, 34.41], [-1.56, 4.7, 34.41], [-2.6, 7.81, 32.13], [-0.52, 6.77, 32.13], [-0.47, 6.76, 29.88], [-2.61, 7.79, 29.86], [-2.62, 7.72, 27.74], [-0.49, 6.8, 27.6], [2.6, 7.81, 38.85], [-0.52, 1.58, 39.04], [0.52, 8.85, 36.68], [2.6, 7.81, 36.71], [2.59, 7.81, 34.41], [1.56, 5.73, 34.41], [0.52, 8.85, 32.13], [2.59, 7.81, 32.13], [2.62, 7.81, 29.8], [0.53, 8.85, 29.87], [0.43, 8.86, 27.74], [2.56, 7.92, 27.44], [-6.76, 4.7, 38.85], [-5.71, 6.78, 39.04], [-0.52, 1.58, 36.68], [-6.76, 4.7, 36.71], [-6.76, 4.7, 34.41], [-3.64, 10.93, 34.41], [-0.52, 1.58, 32.13], [-6.76, 4.7, 32.13], [-6.79, 4.7, 29.8], [-0.53, 1.6, 29.79], [-0.67, 1.7, 27.62], [-6.72, 4.58, 27.43], [0.52, 3.66, 38.85], [1.56, 5.74, 39.04], [-1.56, 4.7, 36.68], [0.52, 3.66, 36.71], [0.52, 3.66, 34.41], [-0.52, 1.58, 34.41], [-1.56, 4.7, 32.13], [0.52, 3.66, 32.13], [0.55, 3.67, 29.8], [-1.56, 4.72, 29.85], [-1.55, 4.8, 27.73], [0.5, 3.7, 27.45], [-4.68, 8.85, 38.85], [-3.64, 10.93, 39.04], [1.56, 5.73, 36.68], [-4.68, 8.85, 36.71], [-4.68, 8.85, 34.41], [-5.72, 6.77, 34.41], [1.56, 5.73, 32.13], [-4.68, 8.85, 32.13], [-4.72, 8.84, 29.81], [1.58, 5.74, 29.76], [1.64, 5.8, 27.44], [-4.66, 8.81, 27.46], [-1.56, 9.89, 38.85], [-4.68, 3.66, 39.04], [-3.64, 10.93, 36.68], [-1.56, 9.89, 36.71], [-1.56, 9.89, 34.41], [-2.6, 7.81, 34.41], [-3.64, 10.93, 32.13], [-1.56, 9.89, 32.13], [-1.58, 9.88, 29.89], [-3.64, 10.91, 29.8], [-3.5, 10.81, 27.63], [-1.53, 9.83, 27.65], [-3.64, 5.74, 38.85], [-2.6, 7.81, 39.04], [-5.72, 6.77, 36.68], [-3.64, 5.73, 36.71], [-3.64, 5.73, 34.41], [-4.68, 3.66, 34.41], [-5.72, 6.77, 32.13], [-3.64, 5.73, 32.13], [-3.7, 5.75, 29.88], [-5.74, 6.76, 29.76], [-5.79, 6.7, 27.44], [-3.68, 5.71, 27.6]], "relaxed_positions_A": [[-2.08, 6.23, 7.04], [-2.08, 8.31, 7.37], [-0.0, 6.23, 7.1], [-4.16, 4.15, 7.63], [-2.08, 8.31, 9.47], [-0.0, 8.31, 9.84], [-2.08, 6.23, 9.9], [-4.16, 6.23, 10.23], [0.0, 8.31, 11.98], [0.0, 6.23, 12.34], [-2.08, 8.31, 12.34], [-2.08, 6.23, 12.71], [0.0, 6.23, 14.47], [-2.08, 6.23, 14.84], [0.0, 8.31, 14.84], [-2.08, 4.16, 15.21], [-2.08, 6.23, 16.97], [-2.08, 8.31, 17.34], [0.0, 6.23, 17.34], [-4.16, 4.16, 17.71], [-2.08, 8.31, 19.46], [0.0, 8.31, 19.83], [-2.08, 6.23, 19.83], [-4.16, 6.23, 20.2], [-0.01, 8.32, 21.95], [-0.02, 6.27, 22.33], [-2.07, 8.34, 22.58], [-2.08, 6.23, 22.71], [-0.03, 6.28, 24.59], [-2.08, 6.23, 24.84], [-4.15, 4.09, 25.06], [-2.07, 4.07, 24.83], [-2.08, 10.39, 7.04], [-6.24, 4.16, 7.37], [-0.0, 10.39, 7.1], [-4.16, 8.31, 7.63], [-6.24, 4.16, 9.47], [-4.16, 4.16, 9.84], [-2.08, 10.39, 9.9], [-4.16, 10.39, 10.23], [-4.16, 4.16, 11.98], [0.0, 10.39, 12.34], [-6.23, 4.16, 12.34], [-2.08, 10.39, 12.71], [0.0, 10.39, 14.47], [-2.08, 10.39, 14.84], [-4.16, 4.16, 14.84], [-2.08, 8.31, 15.21], [-2.08, 10.39, 16.97], [-6.23, 4.16, 17.34], [0.0, 10.39, 17.34], [-4.16, 8.31, 17.71], [-6.23, 4.16, 19.46], [-4.16, 4.16, 19.83], [-2.08, 10.39, 19.83], [-4.16, 10.39, 20.2], [-4.15, 4.15, 21.95], [-4.16, 2.08, 22.35], [-6.22, 4.17, 22.22], [-2.09, 10.49, 22.69], [-4.16, 2.08, 24.54], [-2.15, 10.48, 24.78], [-4.15, 8.31, 24.44], [-2.08, 8.39, 24.82], [-6.24, 6.23, 7.04], [2.07, 4.16, 7.37], [-4.16, 6.23, 7.1], [4.15, 8.31, 7.63], [2.08, 4.16, 9.47], [-4.16, 8.31, 9.84], [-6.24, 6.23, 9.9], [-0.0, 2.08, 10.23], [-4.16, 8.31, 11.98], [-4.16, 6.23, 12.34], [2.08, 4.16, 12.34], [-6.23, 6.23, 12.71], [-4.16, 6.23, 14.47], [-6.23, 6.23, 14.84], [-4.16, 8.31, 14.84], [-6.23, 4.16, 15.21], [-6.23, 6.23, 16.97], [2.08, 4.16, 17.34], [-4.16, 6.23, 17.34], [-8.31, 4.16, 17.71], [2.08, 4.16, 19.46], [-4.16, 8.31, 19.83], [-6.23, 6.23, 19.83], [0.0, 2.08, 20.2], [-4.17, 8.31, 22.04], [-4.14, 6.2, 22.33], [-6.23, 8.31, 22.49], [-6.19, 6.19, 22.7], [-4.13, 6.19, 24.59], [-6.19, 6.27, 24.89], [-8.31, 4.16, 24.65], [-6.38, 4.23, 25.34], [2.07, 6.23, 7.04], [2.07, 8.31, 7.37], [-4.16, 10.39, 7.1], [-0.0, 4.15, 7.63], [2.08, 8.31, 9.47], [4.15, 8.31, 9.84], [2.08, 6.23, 9.9], [-0.0, 6.23, 10.23], [4.16, 8.31, 11.98], [-4.16, 10.39, 12.34], [2.08, 8.31, 12.34], [2.08, 6.23, 12.71], [-4.16, 10.39, 14.47], [2.08, 6.23, 14.84], [4.16, 8.31, 14.84], [-6.23, 8.31, 15.21], [2.08, 6.23, 16.97], [2.08, 8.31, 17.34], [-4.16, 10.39, 17.34], [0.0, 4.16, 17.71], [2.08, 8.31, 19.46], [4.16, 8.31, 19.83], [2.08, 6.23, 19.83], [0.0, 6.23, 20.2], [-0.0, 0.0, 21.95], [-4.19, 10.41, 22.3], [2.07, 8.3, 22.22], [2.04, 6.28, 22.7], [-4.18, 10.39, 24.42], [2.04, 6.2, 24.89], [-0.0, 4.15, 24.43], [2.07, 4.16, 24.95], [-2.08, 2.08, 7.04], [-2.08, 4.16, 7.37], [-0.0, 2.08, 7.1], [-0.0, 8.31, 7.63], [-2.08, 4.16, 9.47], [-0.0, 4.16, 9.84], [-2.08, 2.08, 9.9], [-0.0, 10.39, 10.23], [0.0, 4.16, 11.98], [0.0, 2.08, 12.34], [-2.08, 4.16, 12.34], [-2.08, 2.08, 12.71], [0.0, 2.08, 14.47], [-2.08, 2.08, 14.84], [0.0, 4.16, 14.84], [2.08, 8.31, 15.21], [-2.08, 2.08, 16.97], [-2.08, 4.16, 17.34], [0.0, 2.08, 17.34], [0.0, 8.31, 17.71], [-2.08, 4.16, 19.46], [0.0, 4.16, 19.83], [-2.08, 2.08, 19.83], [-4.16, 2.08, 20.2], [0.01, 4.15, 22.04], [0.03, 2.06, 22.3], [-2.08, 4.13, 22.58], [-2.06, 1.98, 22.69], [0.03, 2.08, 24.42], [-2.01, 1.99, 24.78], [-0.01, 8.38, 25.04], [2.22, 8.25, 25.34], [-2.6, 2.61, 38.87], [-1.56, 4.69, 39.06], [-4.68, 3.65, 36.7], [-2.6, 2.61, 36.73], [-2.6, 2.61, 34.43], [0.52, 8.85, 34.43], [-4.68, 3.65, 32.15], [-2.6, 2.61, 32.15], [-2.56, 2.61, 29.94], [-4.68, 3.65, 29.9], [-4.57, 3.64, 27.77], [-2.62, 2.67, 27.67], [-0.52, 6.77, 38.87], [0.52, 8.85, 39.06], [-2.6, 7.81, 36.7], [-0.52, 6.77, 36.73], [-0.52, 6.77, 34.43], [-1.56, 4.69, 34.43], [-2.6, 7.81, 32.15], [-0.52, 6.77, 32.15], [-0.45, 6.75, 29.94], [-2.6, 7.79, 29.9], [-2.62, 7.7, 27.78], [-0.47, 6.8, 27.63], [2.6, 7.81, 38.87], [-0.52, 1.58, 39.06], [0.52, 8.85, 36.7], [2.6, 7.81, 36.73], [2.6, 7.81, 34.43], [1.56, 5.73, 34.43], [0.52, 8.85, 32.15], [2.6, 7.81, 32.15], [2.64, 7.8, 29.87], [0.52, 8.85, 29.9], [0.41, 8.85, 27.77], [2.56, 7.92, 27.49], [-6.75, 4.69, 38.87], [-5.71, 6.77, 39.06], [-0.52, 1.57, 36.7], [-6.75, 4.69, 36.73], [-6.75, 4.69, 34.43], [-3.64, 10.92, 34.43], [-0.52, 1.57, 32.15], [-6.75, 4.69, 32.15], [-6.8, 4.7, 29.87], [-0.53, 1.59, 29.85], [-0.67, 1.69, 27.68], [-6.72, 4.57, 27.49], [0.52, 3.65, 38.87], [1.56, 5.73, 39.06], [-1.56, 4.69, 36.7], [0.52, 3.65, 36.73], [0.52, 3.65, 34.43], [-0.52, 1.57, 34.43], [-1.56, 4.69, 32.15], [0.52, 3.65, 32.15], [0.57, 3.65, 29.87], [-1.56, 4.71, 29.9], [-1.54, 4.81, 27.77], [0.52, 3.69, 27.51], [-4.68, 8.85, 38.87], [-3.63, 10.93, 39.06], [1.56, 5.73, 36.7], [-4.68, 8.85, 36.73], [-4.68, 8.85, 34.43], [-5.72, 6.77, 34.43], [1.56, 5.73, 32.15], [-4.68, 8.85, 32.15], [-4.73, 8.84, 29.88], [1.56, 5.74, 29.83], [1.61, 5.79, 27.58], [-4.68, 8.8, 27.51], [-1.56, 9.89, 38.87], [-4.67, 3.65, 39.06], [-3.64, 10.92, 36.7], [-1.56, 9.89, 36.73], [-1.56, 9.89, 34.43], [-2.6, 7.81, 34.43], [-3.64, 10.92, 32.15], [-1.56, 9.89, 32.15], [-1.6, 9.89, 29.94], [-3.63, 10.91, 29.85], [-3.49, 10.81, 27.68], [-1.54, 9.83, 27.67], [-3.64, 5.73, 38.87], [-2.6, 7.81, 39.06], [-5.72, 6.77, 36.7], [-3.64, 5.73, 36.73], [-3.64, 5.73, 34.43], [-4.68, 3.65, 34.43], [-5.72, 6.77, 32.15], [-3.64, 5.73, 32.15], [-3.71, 5.75, 29.94], [-5.72, 6.76, 29.83], [-5.76, 6.7, 27.58], [-3.69, 5.7, 27.63]], "largest_force_eV_per_A": 0.043}, "run_times": ["structure search with the learned potential PET-MAD and D3 (256 atoms): 314 s on 16 vCPUs (AMD EPYC).", "r²SCAN+rVV10 potentials and edges of a bulk crystal in our DFT code (8 atoms): 4 s on 16 vCPUs (AMD EPYC).", "HSE06 band edges of a bulk crystal in our DFT code (8 atoms): 4 s on 16 vCPUs (AMD EPYC).", "r²SCAN+rVV10 relaxation of a slab in our DFT code, 3 runs (96 to 256 atoms): 89 to 1,608 s each on 16 vCPUs (Intel Xeon).", "r²SCAN+rVV10 single point of a slab in our DFT code (256 atoms): 373 s on 60 vCPUs (Intel Xeon).", "r²SCAN+rVV10 single point of a slab in our DFT code, 2 runs (96 to 160 atoms): 103 to 113 s each on 16 vCPUs (AMD EPYC, Intel Xeon)."]}